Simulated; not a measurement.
{"formula": "CaZr2F10", "space_group": "C2/c", "property": "effective masses", "method": {"name": "r²SCAN without spin–orbit coupling or phonons, as the bare bands' conductivity masses, averaged over each edge's carriers at 300 K", "program": "The DFT code and BoltzTraP2 26.3.1"}, "notes": ["A carrier's mass is the harmonic mean over directions.", "The distance to the next band is the least at one k-point, among the states within 0.1 eV of the edge.", "Values are capped at 50 mₑ. A heavier mass is only rough, and the interpolation's noise can make it far too light.", "The remaining notes are on the crystal's structure and ground state.", "The gap of a halide in r²SCAN is typically 25 to 35% too narrow, by our tests."], "caution": "Some of these results are doubtful; see the notes after them.", "values": {"electron_mass_mₑ": 4.2, "electron_masses_by_direction_mₑ": {"at 5° from a": 2.1, "at 5° from the normal to the ab plane": 4.4, "along b": "over 50"}, "electron_density_of_states_mass_mₑ": 5.4, "effective_density_of_conduction_states_at_300_K_per_cm3": 3.2e+20, "conduction_bottom_at": "Γ", "distance_to_the_next_conduction_band_eV": 0.02, "hole_mass_mₑ": 25, "hole_masses_by_direction_mₑ": {"at 6° from [10−1]": 13, "along b": 28, "at 21° from the normal to the bc plane": "over 50"}, "hole_density_of_states_mass_mₑ": 24, "effective_density_of_valence_states_at_300_K_per_cm3": 2.9e+21, "valence_top_at": "Γ", "distance_to_the_next_valence_band_eV": 0.0}, "structure": {"cell": {"a": 5.582, "b": 15.822, "c": 8.809, "beta": 106.37}, "sites": [["Ca", "4e", 0, 0.0709, 0.25], ["Zr", "8f", 0.1821, 0.3508, 0.0742], ["F", "4e", 0, 0.3245, 0.25], ["F", "4e", 0, 0.8101, 0.25], ["F", "8f", 0.1206, 0.2167, 0.0673], ["F", "8f", 0.1529, 0.3654, 0.5786], ["F", "8f", 0.1883, 0.0656, 0.0546], ["F", "8f", 0.2389, 0.4551, 0.2064]], "relaxed_in": "r²SCAN", "starting_structure": "a guess, made by putting other elements into another crystal's structure, and relaxing or resizing it with learned potentials"}, "ground_state": {"method": "r²SCAN", "program": "dft", "energy_above_hull_meV_per_atom": 36, "magnetic_order": "none"}, "notes_on_the_results": {"notes": ["Electrons, whose edge lies at Γ: 2.10 mₑ at 5° from a, 4.40 at 5° from the normal to the ab plane and 210 along b, with a harmonic mean of 4.24. Their density-of-states mass, with all bands and valleys, is 5.41 mₑ. At the edge's own wavevector, the next band lies 0.17 eV higher. Among the states within 0.1 eV of the edge, that vertical distance falls to about 0.02 eV.", "Holes, whose edge lies at Γ: 13.0 mₑ at 6° from [10−1], 28.1 along b and 120 at 21° from the normal to the bc plane, with a harmonic mean of 24.8. Their density-of-states mass, with all bands and valleys, is 23.6 mₑ. At the edge's own wavevector, the next band lies 0.05 eV lower. Among the states within 0.1 eV of the edge, that vertical distance falls to zero."], "on_the_method": {"known_error": "We have no test on bands as narrow as its electrons' and holes', whose masses depend strongly on the functional, and whose real carriers often hop as small polarons."}}, "run_times": {"this_property": ["r²SCAN single point with band energies, 5 runs (26 atoms, 24 k-points): from 12 s (bands at 53 k-points) to 40 s (bands at 320 k-points) on 16 vCPUs (AMD EPYC), summing to 2.0 min.", "BoltzTraP2, band interpolation and Boltzmann transport (26 atoms, 11 bands, 344 irreducible k-points): 8 s on 4 vCPUs (Intel Xeon).", "Together these used 33 vCPU-minutes."]}}